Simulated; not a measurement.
{"formula": "PtV4S8", "space_group": "P6_3/mmc", "property": "magnetic ground state among collinear orders", "method": {"name": "r²SCAN", "program": "dft", "known_error": "On metals of V to Ni other than oxides and halides in our tests, it told rightly whether a magnet has a net moment or is an antiferromagnet in 82 of 96, made strong magnets' net moments 14% too large on average, and gave moments to 13 of 22 that have no magnetic order. Its competing phases and elements may have used any of our builds. Put on one zero, their energies agreed within 0.13 meV per atom in nine of ten, but about one magnetic run in fifty ended in another state."}, "notes": ["The moments are spins alone, and a site's is that within a sphere whose radius is about 0.4 of its atom's shortest bond.", "A label such as V1 counts that element's sites, in the structure's order.", "The values with spin–orbit coupling rest on a further run, with no atom moved and the spins started along c. All the others leave it out.", "Plain r²SCAN's moments in the antiferromagnetic metals that we tested were about right where the measured ones are large, but 1 to 2 μB too high where those are about 2 μB or less. Plain r²SCAN also gives moments, small or large, to many metals that have no magnetic order.", "Without a U, r²SCAN can turn an insulating sulfide or selenide with moments into a metal, as r²SCAN did GaV₄S₈ in our tests, though most such metals had no gap in HSE06 either."], "caution": "Some of these results are doubtful; see the notes after them.", "values": {"magnetic_order": "antiferromagnetic", "kind_of_order_is_decided_in_this_method": true, "net_moment_μB_per_formula_unit": 0.0, "site_moments_μB": {"V1": [0.7, -0.7], "V2": [0.14, -0.14]}, "with_spin_orbit": {"sizes_of_spin_moments_μB": {"V": {"from": 0.15, "to": 0.7}}}, "without_it_on_the_same_k_points": {"sizes_of_spin_moments_μB": {"V": {"from": 0.13, "to": 0.72}}}, "list_of_orders": [{"order": "the ground state's order (spins opposed in all of the V1–V1 pairs at 5.98 Å and none at 6.42 Å)", "energy_meV_per_magnetic_atom": -18.8}, {"order": "spins opposed in half of the V1–V1 pairs at 5.98 Å and none at 6.42 Å", "energy_meV_per_magnetic_atom": -10.0}, {"order": "spins opposed in all of the V1–V1 pairs at 5.98 Å and 2/3 at 6.42 Å (0.5 μB on only 1/4 of the V)", "energy_meV_per_magnetic_atom": -4.8}, {"order": "parallel spins", "energy_meV_per_magnetic_atom": 0}]}, "structure": {"cell": {"a": 6.422, "c": 11.978}, "sites": [["Pt", "2a", 0, 0, 0], ["V", "2b", 0, 0, 0.25], ["V", "6h", 0.4894, 0.9788, 0.25], ["S", "4f", "1/3", "2/3", 0.1222], ["S", "12k", 0.168, 0.336, 0.6308]], "relaxed_in": "r²SCAN", "starting_structure": "a guess, made by putting other elements into a known structure and scaling its cell"}, "ground_state": {"method": "r²SCAN", "program": "dft", "energy_above_hull_meV_per_atom": 104}, "notes_on_the_results": {"notes": ["By their coarse meshes of k-points, the list's energies can be several meV off.", "Another structure of this formula, one built by analogy in space group P-1, lies 49 meV per atom below the crystal.", "Spins are opposed in all of the V1–V1 pairs at 5.99 Å and in none at 6.42 Å. The spins form alternating (001) layers, 6.0 Å apart.", "This is the lowest state found from 16 collinear starts. The list's distances and energies, per magnetic atom, are from rougher runs with fewer k-points, on the structure relaxed from parallel spins. With the two compared states relaxed and with the full k-points, this state lies 20 meV per magnetic atom below parallel spins. The list leaves out further states, from +3.3 up. The atoms that count as magnetic here are 1/4 of the V."]}}